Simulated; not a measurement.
{"series": "Wet etching by water, helped by H₂PO₄⁻, with 3 further water molecules: Si(OH)₃ bound to N", "what_changes": "the group that leaves", "about": "These values are gathered from the members' own records, and the series may have further members that aren't given here. A pair of members is compared in the methods that have both. The methods disagree on it if two put it in opposite orders, each by more than any stated margin, and it's otherwise too close to tell if one is within that margin. Signs are counted likewise. A percentage is null where the mean size is within the margin. Agreement between methods doesn't show that they're right.", "quantities": [{"quantity": "the free-energy barrier at 25 °C, in kJ/mol, as the largest rise from the separate reactants, their complex or an intermediate", "methods_and_checks": ["Each cluster is a free molecule, whose name gives the bond that breaks after a dash, or as atoms 1 and 2 of its SMILES, and one step's rate isn't a film's etch rate. The functionals' values are def2-TZVPD single points by PySCF 2.15.1, in SMD water unless another continuum is named, on B3LYP-D4's structures, which a learned potential proposed, and with B3LYP-D4's vibrations. Any CCSD(T) is Psi4 1.11's DLPNO, with MP2's correction to the basis limit and ωB97M-V's solvation. The separate reactants are the cluster alone, and the etchant with its waters, each at 1 mol/L but for water, which is pure. Every method's barrier is along the path whose top is the lowest found by ωB97M-V, though it may start from a minimum beside that path, and every method's highest free energy is on that same path, which needn't be the lowest by the other methods. These calculations missed their check against measurements. ωB97M-V's barriers are 13 kJ/mol (17%) off on average for molecules in water, and order 49 of 53 clearly different pairs rightly, but its differences are about as far off as the measured ones are large. Against films' etch rates it's 27 kJ/mol (30%) off for Si, Ge and their compounds, and 44 (54%) too low for metals' oxides. It orders only 24 of 35 clear pairs of films rightly, and wrongly makes nitride faster than silica in dilute HF, and Ge slower than Si in H₂O₂.", "Water's own path also runs in such a bath, so a barrier above water's doesn't mean that this etchant slows the step."], "members": [{"member": "Si(OH)₃–NH₂", "note": "Associative.", "ωB97M-V": 23.0, "PBE0-D3(BJ)": 16.7, "r²SCAN-D4": 14.7, "LC-ωPBE-D3(BJ)": 20.0, "ωB97M-V in C-PCM": 28.4}, {"member": "Si(OH)₃–NHSiH₃", "note": "Associative.", "ωB97M-V": 55.3, "PBE0-D3(BJ)": 53.1, "r²SCAN-D4": 47.5, "LC-ωPBE-D3(BJ)": 53.7, "ωB97M-V in C-PCM": 55.5}, {"member": "Si(OH)₃–N(SiH₃)₂", "note": "Associative.", "ωB97M-V": 82.3, "PBE0-D3(BJ)": 82.5, "r²SCAN-D4": 78.9, "LC-ωPBE-D3(BJ)": 81.2, "ωB97M-V in C-PCM": 85.2}], "agreement": {"margin": 4.0, "all methods": {"on_each_member's_sign": {"agree": 3, "disagree": 0}, "on_each_pair's_order": {"agree": 3, "disagree": 0}}, "PBE0-D3(BJ) against ωB97M-V": {"on_each_member's_sign": {"agree": 3, "disagree": 0}, "on_each_pair's_order": {"agree": 3, "disagree": 0}, "mean_difference": -2.77, "mean_absolute_difference_as_percent_of_the_mean_size": 5.4, "mean_absolute_difference_in_changes_between_members_as_percent_of_their_mean_size": 11.0}, "r²SCAN-D4 against ωB97M-V": {"on_each_member's_sign": {"agree": 3, "disagree": 0}, "on_each_pair's_order": {"agree": 3, "disagree": 0}, "mean_difference": -6.5, "mean_absolute_difference_as_percent_of_the_mean_size": 12.1, "mean_absolute_difference_in_changes_between_members_as_percent_of_their_mean_size": 8.3}, "LC-ωPBE-D3(BJ) against ωB97M-V": {"on_each_member's_sign": {"agree": 3, "disagree": 0}, "on_each_pair's_order": {"agree": 3, "disagree": 0}, "mean_difference": -1.9, "mean_absolute_difference_as_percent_of_the_mean_size": 3.5, "mean_absolute_difference_in_changes_between_members_as_percent_of_their_mean_size": 3.2}, "ωB97M-V in C-PCM against ωB97M-V": {"on_each_member's_sign": {"agree": 3, "disagree": 0}, "on_each_pair's_order": {"agree": 3, "disagree": 0}, "mean_difference": 2.83, "mean_absolute_difference_as_percent_of_the_mean_size": 5.3, "mean_absolute_difference_in_changes_between_members_as_percent_of_their_mean_size": 8.8}}}, {"quantity": "the path's highest free energy above the separate reactants at 25 °C, in kJ/mol", "methods_and_checks": ["Each cluster is a free molecule, whose name gives the bond that breaks after a dash, or as atoms 1 and 2 of its SMILES, and one step's rate isn't a film's etch rate. The functionals' values are def2-TZVPD single points by PySCF 2.15.1, in SMD water unless another continuum is named, on B3LYP-D4's structures, which a learned potential proposed, and with B3LYP-D4's vibrations. Any CCSD(T) is Psi4 1.11's DLPNO, with MP2's correction to the basis limit and ωB97M-V's solvation. The separate reactants are the cluster alone, and the etchant with its waters, each at 1 mol/L but for water, which is pure. Every method's barrier is along the path whose top is the lowest found by ωB97M-V, though it may start from a minimum beside that path, and every method's highest free energy is on that same path, which needn't be the lowest by the other methods. These calculations missed their check against measurements. ωB97M-V's barriers are 13 kJ/mol (17%) off on average for molecules in water, and order 49 of 53 clearly different pairs rightly, but its differences are about as far off as the measured ones are large. Against films' etch rates it's 27 kJ/mol (30%) off for Si, Ge and their compounds, and 44 (54%) too low for metals' oxides. It orders only 24 of 35 clear pairs of films rightly, and wrongly makes nitride faster than silica in dilute HF, and Ge slower than Si in H₂O₂.", "Water's own path also runs in such a bath, so a barrier above water's doesn't mean that this etchant slows the step."], "members": [{"member": "Si(OH)₃–NH₂", "ωB97M-V": 23.0, "PBE0-D3(BJ)": 16.7, "r²SCAN-D4": 7.2, "LC-ωPBE-D3(BJ)": 17.8, "ωB97M-V in C-PCM": 28.4}, {"member": "Si(OH)₃–NHSiH₃", "ωB97M-V": 55.3, "PBE0-D3(BJ)": 53.1, "r²SCAN-D4": 47.5, "LC-ωPBE-D3(BJ)": 53.7, "ωB97M-V in C-PCM": 55.5}, {"member": "Si(OH)₃–N(SiH₃)₂", "ωB97M-V": 82.3, "PBE0-D3(BJ)": 81.7, "r²SCAN-D4": 76.1, "LC-ωPBE-D3(BJ)": 81.2, "ωB97M-V in C-PCM": 81.7}], "agreement": {"margin": 4.0, "all methods": {"on_each_member's_sign": {"agree": 3, "disagree": 0}, "on_each_pair's_order": {"agree": 3, "disagree": 0}}, "PBE0-D3(BJ) against ωB97M-V": {"on_each_member's_sign": {"agree": 3, "disagree": 0}, "on_each_pair's_order": {"agree": 3, "disagree": 0}, "mean_difference": -3.03, "mean_absolute_difference_as_percent_of_the_mean_size": 5.7, "mean_absolute_difference_in_changes_between_members_as_percent_of_their_mean_size": 9.6}, "r²SCAN-D4 against ωB97M-V": {"on_each_member's_sign": {"agree": 3, "disagree": 0}, "on_each_pair's_order": {"agree": 3, "disagree": 0}, "mean_difference": -9.93, "mean_absolute_difference_as_percent_of_the_mean_size": 18.6, "mean_absolute_difference_in_changes_between_members_as_percent_of_their_mean_size": 16.2}, "LC-ωPBE-D3(BJ) against ωB97M-V": {"on_each_member's_sign": {"agree": 3, "disagree": 0}, "on_each_pair's_order": {"agree": 3, "disagree": 0}, "mean_difference": -2.63, "mean_absolute_difference_as_percent_of_the_mean_size": 4.9, "mean_absolute_difference_in_changes_between_members_as_percent_of_their_mean_size": 6.9}, "ωB97M-V in C-PCM against ωB97M-V": {"on_each_member's_sign": {"agree": 3, "disagree": 0}, "on_each_pair's_order": {"agree": 3, "disagree": 0}, "mean_difference": 1.67, "mean_absolute_difference_as_percent_of_the_mean_size": 3.9, "mean_absolute_difference_in_changes_between_members_as_percent_of_their_mean_size": 10.1}}}]}